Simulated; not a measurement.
{"material": "amorphous Si₁₈Se₆₁.₅Te₂₀.₅", "family": "chalcogenide glasses", "design": {"Ge": 0, "As": 0, "Sb": 0, "Si": 18, "Ga": 0, "chalcogens": {"Se": 75, "Te": 25}}, "nominal_atomic_percent": {"Si": 18, "Se": 61.5, "Te": 20.5}, "method": "One small cell of this glass, which a learned potential quenched from the melt. r²SCAN-D3 in the DFT code relaxed the atoms without spin, in a cell whose volume the potential had set, and HSE06 was run on the result. A gap lies between a cell's highest filled and lowest empty levels at Γ. The gap without tail states leaves about four orbitals per hundred atoms out of each band. The formation energy is from the elements' crystals, with no correction. The quench is many orders of magnitude faster than any real melt's, and the glass has no hydrogen or pores, so a deposited film may be denser or lighter. This composition may crystallise or unmix when it is really melted. In tests r²SCAN-D3 lowered the potential's resting cells by 20 to 75 meV/atom, so the potential's structures are approximate.", "check_against_measurements": "None of these values has been checked against measurements.", "atoms_in_the_cell": {"Se": 48, "Si": 14, "Te": 16}, "shows_crystalline_order": false, "formation_energy_ev_per_atom": -0.178, "r2scan_gap_ev": 1.179, "r2scan_gap_without_tail_states_ev": 1.582, "hse06_gap_ev": 1.648, "hse06_gap_without_tail_states_ev": 2.119, "relaxation": {"converged": true, "steps": 44, "energy_change_ev": -3.29, "largest_force_left_ev_per_angstrom": 0.057}, "structure_from_the_learned_potential": {"cubic_cell_side_angstrom": 13.752, "positions_angstrom": {"Se": [[0.813, 8.593, 3.72], [0.07, 2.262, 4.444], [6.123, 3.074, 2.334], [6.486, 12.614, 6.447], [9.026, 8.941, 13.022], [12.467, 8.793, 10.638], [4.122, 4.881, 12.826], [13.231, 0.737, 7.872], [11.61, 13.012, 4.893], [10.539, 7.568, 7.485], [4.389, 11.517, 9.279], [8.246, 13.704, 3.552], [5.507, 8.497, 11.19], [5.208, 1.761, 10.403], [3.277, 10.79, 5.73], [3.551, 3.647, 5.011], [11.247, 12.043, 11.557], [3.115, 1.691, 0.574], [3.66, 7.535, 10.095], [12.219, 5.569, 4.07], [13.378, 6.587, 0.582], [10.913, 8.574, 2.475], [7.246, 8.064, 2.434], [6.758, 2.152, 6.045], [10.581, 11.009, 8.278], [0.803, 11.18, 10.431], [13.167, 2.993, 10.348], [2.573, 8.861, 2.148], [3.119, 0.443, 6.924], [11.118, 12.367, 1.51], [4.701, 5.676, 9.083], [0.05, 9.421, 7.266], [6.383, 13.681, 0.264], [8.796, 9.984, 5.076], [4.512, 0.261, 3.672], [5.151, 9.489, 4.868], [13.573, 10.033, 0.002], [8.838, 3.945, 9.616], [7.178, 9.327, 8.147], [3.267, 11.651, 13.591], [1.957, 7.013, 5.051], [9.127, 1.956, 10.926], [1.28, 12.504, 2.532], [10.67, 2.753, 5.948], [10.777, 2.301, 2.279], [0.27, 0.19, 13.009], [4.721, 8.622, 13.426], [9.752, 5.551, 1.095]], "Si": [[9.285, 9.454, 7.243], [11.876, 9.146, 8.465], [13.412, 11.84, 12.302], [11.83, 3.315, 4.053], [2.05, 13.424, 0.591], [12.343, 1.199, 5.837], [5.06, 1.158, 1.67], [9.169, 7.771, 1.256], [6.82, 10.372, 6.134], [11.618, 6.453, 2.046], [1.67, 10.702, 1.168], [10.487, 0.13, 3.086], [5.268, 2.307, 4.311], [4.345, 12.284, 7.117]], "Te": [[0.786, 6.957, 7.314], [2.77, 4.081, 8.601], [11.746, 3.502, 12.381], [7.413, 4.627, 5.972], [2.579, 13.035, 10.284], [1.799, 3.779, 11.148], [7.36, 11.977, 1.9], [7.826, 5.495, 11.334], [7.316, 0.413, 9.983], [10.294, 13.719, 13.244], [5.831, 6.575, 0.736], [5.952, 3.207, 12.444], [10.213, 7.383, 11.364], [1.013, 12.722, 6.719], [5.013, 5.762, 5.244], [13.748, 4.081, 0.482]]}}, "structure_relaxed_by_dft": {"cubic_cell_side_angstrom": 13.752, "positions_angstrom": {"Se": [[0.633, 8.18, 3.085], [13.679, 2.23, 4.186], [6.593, 2.663, 1.89], [7.081, 12.344, 7.428], [8.898, 8.543, 12.699], [12.589, 8.376, 10.619], [3.712, 5.03, 12.712], [0.321, 0.972, 7.824], [11.33, 13.411, 5.85], [10.522, 7.21, 7.539], [4.384, 11.941, 9.93], [8.155, 13.345, 4.006], [5.388, 8.464, 11.03], [5.18, 2.22, 9.937], [3.92, 10.557, 6.552], [3.814, 4.061, 4.104], [11.118, 12.472, 12.233], [3.688, 1.18, 0.197], [3.431, 8.048, 9.868], [11.696, 5.674, 4.137], [13.399, 5.698, 0.7], [11.015, 8.386, 2.057], [7.292, 7.891, 2.303], [6.959, 2.666, 5.691], [9.88, 10.37, 8.951], [0.486, 11.814, 10.379], [12.826, 2.301, 10.395], [2.389, 8.218, 1.506], [3.912, 0.527, 6.953], [11.601, 12.804, 2.346], [3.874, 5.842, 8.974], [13.206, 9.898, 7.371], [6.495, 12.8, 0.502], [9.132, 10.045, 5.309], [4.622, 0.423, 3.721], [5.357, 10.616, 4.6], [13.412, 10.231, 0.092], [7.886, 4.331, 8.826], [6.84, 8.593, 7.5], [3.166, 11.17, 13.001], [2.077, 8.249, 5.023], [8.967, 2.244, 8.989], [2.114, 11.998, 2.444], [11.471, 3.322, 6.691], [10.023, 2.412, 3.319], [0.505, 0.191, 13.48], [5.027, 8.509, 13.349], [9.608, 5.346, 0.953]], "Si": [[9.088, 8.944, 7.327], [11.597, 8.922, 8.651], [13.394, 12.093, 12.495], [11.749, 3.445, 4.418], [2.479, 13.016, 0.414], [12.702, 1.479, 6.12], [5.417, 0.721, 1.612], [9.128, 7.605, 1.029], [7.032, 10.445, 6.113], [11.526, 6.164, 1.905], [1.81, 10.334, 0.878], [10.365, 0.19, 3.84], [5.51, 2.533, 3.934], [4.827, 12.333, 7.725]], "Te": [[0.721, 7.659, 6.996], [1.776, 4.531, 8.761], [11.059, 3.413, 11.93], [7.607, 4.961, 4.736], [2.419, 13.503, 10.397], [1.262, 3.312, 11.258], [7.74, 11.495, 2.345], [7.75, 5.374, 11.099], [7.281, 0.989, 10.525], [10.723, 0.42, 0.326], [5.754, 6.323, 0.766], [5.642, 3.618, 12.135], [10.719, 6.99, 11.673], [1.721, 13.004, 6.567], [5.139, 6.022, 5.177], [12.606, 3.276, 0.444]]}}, "run_times": ["a learned potential's quench at 0.5 K/ps in LAMMPS, 4 melts to a run, 4 runs (400 atoms): 6,059 to 6,070 s each on 4 vCPUs (Intel Xeon).", "a learned potential's quench of 6 small cells in LAMMPS (78 atoms): 230 s on 4 vCPUs (AMD EPYC).", "r²SCAN-D3 relaxation, 6 runs (78 atoms): 178 to 539 s each on 16 vCPUs (AMD EPYC, Intel Xeon).", "r²SCAN-D3 single point, 6 runs (78 atoms): 9 to 22 s each on 16 vCPUs (AMD EPYC, Intel Xeon).", "HSE06 single point, 6 runs (78 atoms): 36 to 51 s each on 16 vCPUs (AMD EPYC, Intel Xeon)."]}